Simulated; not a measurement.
{"series": "Wet etching by HF₂⁻, with 4 further water molecules: Si–OSiH₃, with OH or F on the centre", "what_changes": "the number of F groups on the centre", "about": "These values are gathered from the members' own records, and the series may have further members that aren't given here. A pair of members is compared in the methods that have both. The methods disagree on it if two put it in opposite orders, each by more than any stated margin, and it's otherwise too close to tell if one is within that margin. Signs are counted likewise. A percentage is null where the mean size is within the margin. Agreement between methods doesn't show that they're right.", "quantities": [{"quantity": "the free-energy barrier at 25 °C, in kJ/mol, as the largest rise from the separate reactants, their complex or an intermediate", "methods_and_checks": ["Each cluster is a free molecule, whose name gives the bond that breaks after a dash, or as atoms 1 and 2 of its SMILES, and one step's rate isn't a film's etch rate. The functionals' values are def2-TZVPD single points by PySCF 2.15.1, in SMD water unless another continuum is named, on B3LYP-D4's structures, which a learned potential proposed, and with B3LYP-D4's vibrations. Any CCSD(T) is Psi4 1.11's DLPNO, with MP2's correction to the basis limit and ωB97M-V's solvation. The separate reactants are the cluster alone, and the etchant with its waters, each at 1 mol/L but for water, which is pure. Every method's barrier is along the path whose top is the lowest found by ωB97M-V, though it may start from a minimum beside that path, and every method's highest free energy is on that same path, which needn't be the lowest by the other methods. These calculations missed their check against measurements. ωB97M-V's barriers are 13 kJ/mol (17%) off on average for molecules in water, and order 49 of 53 clearly different pairs rightly, but its differences are about as far off as the measured ones are large. Against films' etch rates it's 27 kJ/mol (30%) off for Si, Ge and their compounds, and 44 (54%) too low for metals' oxides. It orders only 24 of 35 clear pairs of films rightly, and wrongly makes nitride faster than silica in dilute HF, and Ge slower than Si in H₂O₂."], "members": [{"member": "Si(OH)₃–OSiH₃", "note": "Associative.", "ωB97M-V": 59.3, "PBE0-D3(BJ)": 58.6, "r²SCAN-D4": 48.7, "LC-ωPBE-D3(BJ)": 66.3, "ωB97M-V in C-PCM": 59.2}, {"member": "Si(OH)₂F–OSiH₃", "note": "Associative.", "ωB97M-V": 36.9, "PBE0-D3(BJ)": 41.5, "r²SCAN-D4": 27.7, "LC-ωPBE-D3(BJ)": 46.3, "ωB97M-V in C-PCM": 35.9}, {"member": "Si(OH)F₂–OSiH₃", "note": "Associative.", "ωB97M-V": 33.4, "PBE0-D3(BJ)": 35.9, "r²SCAN-D4": 32.9, "LC-ωPBE-D3(BJ)": 39.3, "ωB97M-V in C-PCM": 34.7}, {"member": "SiF₃–OSiH₃", "note": "Associative.", "ωB97M-V": 33.1, "PBE0-D3(BJ)": 37.5, "r²SCAN-D4": 31.0, "LC-ωPBE-D3(BJ)": 40.5, "ωB97M-V in C-PCM": 33.4}], "agreement": {"margin": 4.0, "all methods": {"on_each_member's_sign": {"agree": 4, "disagree": 0}, "on_each_pair's_order": {"agree": 3, "disagree": 1, "too_close_to_tell": 2}}, "PBE0-D3(BJ) against ωB97M-V": {"on_each_member's_sign": {"agree": 4, "disagree": 0}, "on_each_pair's_order": {"agree": 3, "disagree": 0, "too_close_to_tell": 3}, "mean_difference": 2.7, "mean_absolute_difference_as_percent_of_the_mean_size": 7.5, "mean_absolute_difference_in_changes_between_members_as_percent_of_their_mean_size": 21.7}, "r²SCAN-D4 against ωB97M-V": {"on_each_member's_sign": {"agree": 4, "disagree": 0}, "on_each_pair's_order": {"agree": 3, "disagree": 0, "too_close_to_tell": 3}, "mean_difference": -5.6, "mean_absolute_difference_as_percent_of_the_mean_size": 13.8, "mean_absolute_difference_in_changes_between_members_as_percent_of_their_mean_size": 45.6}, "LC-ωPBE-D3(BJ) against ωB97M-V": {"on_each_member's_sign": {"agree": 4, "disagree": 0}, "on_each_pair's_order": {"agree": 3, "disagree": 0, "too_close_to_tell": 3}, "mean_difference": 7.42, "mean_absolute_difference_as_percent_of_the_mean_size": 18.3, "mean_absolute_difference_in_changes_between_members_as_percent_of_their_mean_size": 13.3}, "ωB97M-V in C-PCM against ωB97M-V": {"on_each_member's_sign": {"agree": 4, "disagree": 0}, "on_each_pair's_order": {"agree": 3, "disagree": 0, "too_close_to_tell": 3}, "mean_difference": 0.125, "mean_absolute_difference_as_percent_of_the_mean_size": 1.7, "mean_absolute_difference_in_changes_between_members_as_percent_of_their_mean_size": 8.9}}}, {"quantity": "the path's highest free energy above the separate reactants at 25 °C, in kJ/mol", "methods_and_checks": ["Each cluster is a free molecule, whose name gives the bond that breaks after a dash, or as atoms 1 and 2 of its SMILES, and one step's rate isn't a film's etch rate. The functionals' values are def2-TZVPD single points by PySCF 2.15.1, in SMD water unless another continuum is named, on B3LYP-D4's structures, which a learned potential proposed, and with B3LYP-D4's vibrations. Any CCSD(T) is Psi4 1.11's DLPNO, with MP2's correction to the basis limit and ωB97M-V's solvation. The separate reactants are the cluster alone, and the etchant with its waters, each at 1 mol/L but for water, which is pure. Every method's barrier is along the path whose top is the lowest found by ωB97M-V, though it may start from a minimum beside that path, and every method's highest free energy is on that same path, which needn't be the lowest by the other methods. These calculations missed their check against measurements. ωB97M-V's barriers are 13 kJ/mol (17%) off on average for molecules in water, and order 49 of 53 clearly different pairs rightly, but its differences are about as far off as the measured ones are large. Against films' etch rates it's 27 kJ/mol (30%) off for Si, Ge and their compounds, and 44 (54%) too low for metals' oxides. It orders only 24 of 35 clear pairs of films rightly, and wrongly makes nitride faster than silica in dilute HF, and Ge slower than Si in H₂O₂."], "members": [{"member": "Si(OH)₃–OSiH₃", "ωB97M-V": 59.3, "PBE0-D3(BJ)": 58.6, "r²SCAN-D4": 48.7, "LC-ωPBE-D3(BJ)": 66.3, "ωB97M-V in C-PCM": 59.2}, {"member": "Si(OH)₂F–OSiH₃", "ωB97M-V": 36.9, "PBE0-D3(BJ)": 41.5, "r²SCAN-D4": 27.7, "LC-ωPBE-D3(BJ)": 46.3, "ωB97M-V in C-PCM": 35.9}, {"member": "Si(OH)F₂–OSiH₃", "ωB97M-V": 33.4, "PBE0-D3(BJ)": 35.9, "r²SCAN-D4": 19.5, "LC-ωPBE-D3(BJ)": 39.3, "ωB97M-V in C-PCM": 34.7}, {"member": "SiF₃–OSiH₃", "ωB97M-V": 33.1, "PBE0-D3(BJ)": 37.5, "r²SCAN-D4": 27.8, "LC-ωPBE-D3(BJ)": 40.5, "ωB97M-V in C-PCM": 33.4}], "agreement": {"margin": 4.0, "all methods": {"on_each_member's_sign": {"agree": 4, "disagree": 0}, "on_each_pair's_order": {"agree": 3, "disagree": 0, "too_close_to_tell": 3}}, "PBE0-D3(BJ) against ωB97M-V": {"on_each_member's_sign": {"agree": 4, "disagree": 0}, "on_each_pair's_order": {"agree": 3, "disagree": 0, "too_close_to_tell": 3}, "mean_difference": 2.7, "mean_absolute_difference_as_percent_of_the_mean_size": 7.5, "mean_absolute_difference_in_changes_between_members_as_percent_of_their_mean_size": 21.7}, "r²SCAN-D4 against ωB97M-V": {"on_each_member's_sign": {"agree": 4, "disagree": 0}, "on_each_pair's_order": {"agree": 3, "disagree": 0, "too_close_to_tell": 3}, "mean_difference": -9.75, "mean_absolute_difference_as_percent_of_the_mean_size": 24.0, "mean_absolute_difference_in_changes_between_members_as_percent_of_their_mean_size": 33.1}, "LC-ωPBE-D3(BJ) against ωB97M-V": {"on_each_member's_sign": {"agree": 4, "disagree": 0}, "on_each_pair's_order": {"agree": 3, "disagree": 0, "too_close_to_tell": 3}, "mean_difference": 7.42, "mean_absolute_difference_as_percent_of_the_mean_size": 18.3, "mean_absolute_difference_in_changes_between_members_as_percent_of_their_mean_size": 13.3}, "ωB97M-V in C-PCM against ωB97M-V": {"on_each_member's_sign": {"agree": 4, "disagree": 0}, "on_each_pair's_order": {"agree": 3, "disagree": 0, "too_close_to_tell": 3}, "mean_difference": 0.125, "mean_absolute_difference_as_percent_of_the_mean_size": 1.7, "mean_absolute_difference_in_changes_between_members_as_percent_of_their_mean_size": 8.9}}}]}